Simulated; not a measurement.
{"series": "The slip by 1/3[1 -1 0 0] on (0 0 0 1), in the glide set in wurtzite ZnO, by biaxial strain", "what_changes": "the biaxial strain", "about": "These values are gathered from the members' own records, and the series may have further members that aren't given here. A pair of members is compared in the methods that have both. The methods disagree on it if two put it in opposite orders, each by more than any stated margin, and it's otherwise too close to tell if one is within that margin. Signs are counted likewise. A percentage is null where the mean size is within the margin. Agreement between methods doesn't show that they're right.", "quantities": [{"quantity": "the highest energy on the straight path, in mJ/m²", "methods_and_checks": [{"for": ["−2% of biaxial strain", "+2% of biaxial strain"], "about": "r²SCAN relaxed a member in the DFT code, with plane waves and PAW, and any other functional is a single point on that structure, scaled to its own volume but for HSE06 and TASK. The strain lies in the fault's plane, and the crystal is free along the normal. The energy of slip hasn't been checked against measurements. The effect of strain or of carriers hasn't been checked against measurements."}, {"for": ["none"], "about": "r²SCAN relaxed a member in the DFT code, with plane waves and PAW, and any other functional is a single point on that structure, scaled to its own volume but for HSE06 and TASK. The energy of slip hasn't been checked against measurements."}], "members": [{"member": "−2% of biaxial strain", "r2SCAN": 1077.0, "HSE06": 1092.0, "PBEsol": 1012.0, "LDA": 1121.0}, {"member": "none", "r2SCAN": 1014.0, "HSE06": 1020.0, "PBEsol": 953.0, "LDA": 1062.0}, {"member": "+2% of biaxial strain", "r2SCAN": 946.0, "HSE06": 942.0, "PBEsol": 887.0, "LDA": 995.0}], "agreement": {"margin": 5.0, "all methods": {"on_each_member's_sign": {"agree": 3, "disagree": 0}, "on_each_pair's_order": {"agree": 3, "disagree": 0}}, "HSE06 against r2SCAN": {"on_each_member's_sign": {"agree": 3, "disagree": 0}, "on_each_pair's_order": {"agree": 3, "disagree": 0}, "mean_difference": 5.67, "mean_absolute_difference_as_percent_of_the_mean_size": 0.8, "mean_absolute_difference_in_changes_between_members_as_percent_of_their_mean_size": 14.5}, "PBEsol against r2SCAN": {"on_each_member's_sign": {"agree": 3, "disagree": 0}, "on_each_pair's_order": {"agree": 3, "disagree": 0}, "mean_difference": -61.7, "mean_absolute_difference_as_percent_of_the_mean_size": 6.1, "mean_absolute_difference_in_changes_between_members_as_percent_of_their_mean_size": 4.6}, "LDA against r2SCAN": {"on_each_member's_sign": {"agree": 3, "disagree": 0}, "on_each_pair's_order": {"agree": 3, "disagree": 0}, "mean_difference": 47.0, "mean_absolute_difference_as_percent_of_the_mean_size": 4.6, "mean_absolute_difference_in_changes_between_members_as_percent_of_their_mean_size": 3.8}}}]}